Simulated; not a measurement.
{"material": "P-62m Pd₂Si(10-10) on P6₃/mmc SrCuAs(10-10)", "family": "metals on semiconductors and insulators", "design": {"substrate": "SrCuAs", "film": "Pd2Si", "fit": 1}, "method": "One abrupt interface between two stoichiometric slabs in vacuum, at 0 K, with the film strained to the substrate. Each crystal was relaxed beforehand in r²SCAN+rVV10 in VASP. The learned potential PET-MAD ranked its faces and endings, and with D3 chose the arrangement, and but for a ferromagnet set the film's thinning and inner displacements and each slab's far face, which DFT holds as they are. r²SCAN+rVV10 in our DFT code (PAW, 480 eV, dipole correction) relaxed up to 6 Å on each side of the interface, and the same atoms of each slab alone, for up to three pairs of endings. The values are those of the pair with the highest work of separation less what its two cuts cost in the potential. Band edges are those of the unstrained bulk crystals in HSE06, plus any spin–orbit shift from r²SCAN in VASP, lined up by the atoms' potentials in each slab's middle, and followed to the interface along any field there.", "check_against_measurements": {"summary": "The barriers were compared with published measurements on 249 pairs, whatever face was measured and with a pair's two barriers related by its measured gap, and were 0.45 eV off for electrons and 0.53 for holes (root mean square), with the largest misses on wide gaps. Their differences between two substrates under one metal beat predicting none, though for electrons only narrowly without the gaps of over 5 eV, but those between two metals on one substrate didn't: they were 0.44 eV off against 0.38, though 70% of those measured at 0.2 eV or more had the right sign. The works were compared with those of 62 pairs, mostly from liquid drops on ceramics or glass and then raised by 28% (the median by which the solid metals' calculated surface energies exceed their liquids' measured surface tensions), and were 0.76 J/m² too high on average, most of all on nitrides, SiC and diamond, and their differences were worse than predicting none (1.04 against 0.54 J/m²). The dipole is unchecked. Where two metals' barriers were calculated to differ by 0.65 eV or more, the measured difference was typically a third of that, so a ranking of metals is the calculation's, and may not hold in real contacts. The 25 electron barriers that were calculated at 0.6 eV or less, with 1.5 eV or more for holes, were 0.5 eV too low on average. About a fifth of the library was added after this comparison: most of its magnets, ordered alloys and semimetals, every crystal of over 24 atoms, and those with Pr, Nd or a noble gas. Eleven electron barriers with those metals, seven of them Cr's, were then 0.77 eV off, or 0.43 without Cr on BN, which was 2.2 eV too low. Three more were stopped unfinished.", "properties": {"electron barrier": {"bar": "missed, with an error in a change of substrate of 0.63 eV, against a bar of 0.40 and 1.31 for predicting no change", "least_change_taken_as_resolved": "0.65 eV"}, "hole barrier": {"bar": "missed, with an error in a change of substrate of 0.80 eV, against a bar of 0.40 and 1.71 for predicting no change", "least_change_taken_as_resolved": "0.8 eV"}}, "failed": {"a barrier's change between two metals on one substrate": "an error of 0.44 eV, against a bar of 0.40 and 0.38 for predicting no change", "work of separation": "an error in a change of 1.04 J/m², against a bar of 0.45 and 0.54 for predicting no change"}}, "warnings": ["Nothing tests whether the two crystals would react, or whether this interface could be grown. Other faces, endings or oxygen contents can give very different values."], "caution": "Some of these results are doubtful; see the notes after them.", "substrate": {"formula": "SrCuAs", "space_group": "P6_3/mmc", "lattice_lengths_A": [4.242, 4.242, 8.512], "face": "(10-10)", "cells_in_the_ending": 1, "outer_planes_before_relaxing": "Cu, As at 1.2 Å, Sr₂ at 2.4 Å", "hse06_gap_eV": 0.52, "spin_orbit_coupling_included": true, "bare_ionisation_energy_eV": 3.52, "bare_electron_affinity_eV": 2.99}, "film": {"formula": "Pd2Si", "space_group": "P-62m", "lattice_lengths_A": [6.466, 6.466, 3.492], "face": "(10-10)", "cells_in_the_ending": 1, "outer_planes_before_relaxing": "Pd, Si at 0.4 Å, Pd at 0.7 Å, Pd at 1.9 Å", "bare_work_function_eV": 4.66}, "fit": "5 cells of Pd₂Si(10-10) on 3 of SrCuAs(10-10), with [1-216] along [1-21-3], in 108.3 Å² and 243 atoms; the film is strained by +1.0% and −5.0% in the plane and +2.9% along its normal", "values": {"electron_barrier_eV": 0.63, "hole_barrier_eV": -0.11, "work_of_separation_J_per_m2": 1.87, "shortest_distance_across_A": 2.27, "interface_dipole_eV": 1.04}, "standard_errors": {"electron_barrier_eV": 0.2, "hole_barrier_eV": 0.2}, "definitions": {"electron_barrier_eV": "The substrate's conduction edge less the Fermi level.", "hole_barrier_eV": "The Fermi level less the substrate's valence edge.", "work_of_separation_J_per_m2": "The energy to part the interface into two relaxed slabs, with the film still strained.", "shortest_distance_across_A": "The shortest distance between an atom of the substrate and one of the film.", "interface_dipole_eV": "How far joining raises the film's levels against the substrate's, from where a common vacuum level puts them.", "standard_errors": "Rough allowances for tied endings, a field in a slab or charge in r²SCAN's bands. They aren't statistical, and leave out the method's own error."}, "search": ["the learned potential PET-MAD, with D3's dispersion, relaxed 30 placings of 3 pairs of endings, and has a work of separation of 2.05 J/m² for this one", "SrCuAs ends, before relaxing and in one cell of its face, in Cu, As at 1.2 Å, Sr₂ at 2.4 Å", "Pd₂Si ends, before relaxing and in one cell of its face, in Pd, Si at 0.4 Å, Pd at 0.7 Å, Pd at 1.9 Å"], "other_endings": ["in the same DFT with Pd₂Si ending in Pd, Si at 0.3 Å, Pd at 0.7 Å, Pd₂Si at 2.2 Å, which ranks 0.17 J/m² behind: electron barrier 0.64 eV, hole barrier −0.12 eV, dipole +1.16 eV and work of separation 1.61 J/m²", "in the same DFT with Pd₂Si ending in Pd₂Si, Pd at 1.5 Å, Si at 1.9 Å, Pd at 2.2 Å, which ranks 0.30 J/m² behind: electron barrier 0.65 eV, hole barrier −0.13 eV, dipole +1.08 eV and work of separation 1.57 J/m²"], "bonding": "shortest distance across 2.27 Å (Si–Cu, the film's atom first); contacts within 1.17 times their covalent radii and 0.7 Å of both atoms' shortest: Si–Cu 4.6 per nm² at 2.27–2.80 Å, Pd–As 4.6 per nm² at 2.46–2.72 Å, Pd–Cu 10.2 per nm² at 2.50–2.83 Å, Si–As 0.9 per nm² at 2.60 Å, Pd–Sr 5.5 per nm² at 3.17–3.56 Å, Si–Sr 1.8 per nm² at 3.34–3.49 Å", "structure": {"cell_A": [[4.242, 8.512, 0.0], [-8.484, 8.512, 0.0], [0.0, 0.0, 53.76]], "symbols": "Cu As Sr Sr Cu As Cu As Sr Sr Cu As Cu As Sr Sr Cu As Cu As Sr Sr Cu As Cu As Sr Sr Cu As Cu As Sr Sr As Cu Cu As Sr Sr Cu As Cu As Sr Sr Cu As Cu As Sr Sr Cu As Cu As Sr Sr Cu As Cu As Sr Sr Cu As Cu As Sr Sr As Cu Cu As Sr Sr Cu As Cu As Sr Sr Cu As Cu As Sr Sr Cu As Cu As Sr Sr Cu As Cu As Sr Sr Cu As Cu As Sr Sr As Cu Pd Pd Si Pd Si Pd Pd Si Pd Pd Pd Si Pd Si Pd Pd Si Pd Pd Pd Si Pd Si Pd Pd Si Pd Pd Pd Si Pd Si Pd Pd Si Pd Pd Pd Si Pd Si Pd Pd Si Pd Pd Pd Si Pd Si Pd Pd Si Pd Pd Pd Si Pd Si Pd Pd Si Pd Pd Pd Si Pd Si Pd Pd Si Pd Pd Pd Si Pd Si Pd Pd Si Pd Pd Pd Si Pd Si Pd Pd Si Pd Pd Pd Si Pd Si Pd Pd Si Pd Pd Pd Si Pd Si Pd Pd Si Pd Pd Pd Si Pd Si Pd Pd Si Pd Pd Pd Si Pd Si Pd Pd Si Pd Pd Pd Si Pd Si Pd Pd Si Pd", "substrate_atoms": 108, "positions_from_the_learned_potential_A": [[-2.12, 14.9, 7.38], [-4.24, 14.89, 8.21], [-2.12, 8.54, 9.48], [-2.12, 12.74, 9.48], [-4.24, 6.38, 10.65], [0.0, 10.64, 10.61], [-2.12, 10.64, 11.87], [-2.12, 14.9, 11.86], [-4.24, 8.51, 13.09], [-4.24, 12.77, 13.09], [-2.12, 14.9, 14.32], [-2.12, 10.64, 14.32], [-4.24, 10.64, 15.54], [-4.24, 14.9, 15.54], [-2.12, 8.51, 16.77], [-2.12, 12.77, 16.77], [-4.24, 6.38, 17.99], [-0.0, 10.64, 17.99], [-2.12, 10.64, 19.21], [-6.36, 6.38, 19.21], [-4.24, 8.51, 20.44], [-4.24, 12.77, 20.44], [-2.12, 14.9, 21.66], [-2.12, 10.64, 21.66], [-4.24, 10.64, 22.89], [-4.24, 14.9, 22.89], [-2.13, 8.51, 24.13], [-2.12, 12.78, 24.13], [-4.24, 6.38, 25.35], [-0.03, 10.64, 25.33], [-2.12, 10.72, 26.54], [-6.35, 6.38, 26.54], [-4.25, 8.49, 27.91], [-4.32, 12.94, 27.85], [-2.12, 10.86, 28.94], [-4.44, 10.7, 30.25], [2.12, 6.38, 7.38], [-0.0, 6.38, 8.21], [-6.36, 8.54, 9.48], [-6.36, 12.74, 9.48], [-4.24, 14.9, 10.65], [-4.24, 10.64, 10.61], [-6.36, 10.64, 11.87], [2.12, 6.38, 11.86], [-8.48, 8.51, 13.09], [0.0, 4.26, 13.09], [2.12, 6.38, 14.32], [-6.36, 10.64, 14.32], [0.0, 2.13, 15.54], [0.0, 6.38, 15.54], [-6.36, 8.51, 16.77], [-6.36, 12.77, 16.77], [-4.24, 14.9, 17.99], [-4.24, 10.64, 17.99], [-6.36, 10.64, 19.21], [2.12, 6.38, 19.21], [-8.48, 8.51, 20.44], [0.0, 4.26, 20.44], [2.12, 6.38, 21.66], [-6.36, 10.64, 21.66], [0.0, 2.13, 22.89], [0.0, 6.38, 22.89], [-6.35, 8.51, 24.13], [-6.36, 12.77, 24.12], [-4.23, 14.9, 25.32], [-4.24, 10.65, 25.36], [-6.36, 10.64, 26.55], [2.11, 6.37, 26.48], [-8.38, 8.44, 27.8], [0.01, 4.41, 27.98], [-6.43, 10.7, 28.93], [2.41, 8.72, 30.01], [-2.12, 6.38, 7.38], [-4.24, 6.38, 8.21], [2.12, 8.54, 9.48], [-2.12, 4.23, 9.48], [-0.0, 6.38, 10.65], [0.0, 2.13, 10.61], [-2.12, 2.13, 11.87], [-2.12, 6.38, 11.86], [0.0, 8.51, 13.09], [-4.24, 4.26, 13.09], [-2.12, 6.38, 14.32], [2.12, 10.64, 14.32], [0.0, 10.64, 15.54], [-4.24, 6.38, 15.54], [2.12, 8.51, 16.77], [-2.12, 4.26, 16.77], [-0.0, 6.38, 17.99], [-0.0, 2.13, 17.99], [-2.12, 2.13, 19.21], [-2.12, 6.38, 19.21], [0.0, 8.51, 20.44], [-4.24, 4.26, 20.44], [-2.12, 6.38, 21.66], [2.12, 10.64, 21.66], [0.0, 10.64, 22.89], [-4.24, 6.38, 22.89], [2.12, 8.49, 24.09], [-2.13, 4.28, 24.11], [-0.01, 6.35, 25.32], [0.04, 2.14, 25.32], [-2.12, 2.13, 26.31], [-2.14, 6.38, 26.54], [-0.01, 8.31, 27.75], [-4.23, 4.47, 28.03], [-2.11, 2.16, 28.63], [0.07, 10.23, 29.81], [-0.21, 7.97, 46.01], [-4.42, 15.89, 46.38], [2.12, 8.66, 46.28], [1.87, 6.76, 44.78], [-7.17, 7.79, 44.45], [3.43, 9.03, 44.07], [0.56, 8.21, 42.8], [2.68, 6.95, 42.5], [-3.59, 16.15, 42.13], [2.91, 8.87, 40.59], [1.29, 6.6, 40.59], [-7.49, 9.57, 40.59], [-3.59, 16.16, 39.06], [2.68, 6.96, 38.66], [0.53, 8.21, 38.34], [3.5, 9.06, 37.08], [-0.29, 6.11, 36.76], [1.92, 6.79, 36.36], [-0.02, 8.03, 34.7], [-4.26, 16.0, 34.81], [2.24, 8.72, 34.76], [2.05, 6.63, 33.13], [-7.27, 7.74, 32.75], [3.39, 9.04, 32.55], [0.44, 8.34, 31.61], [1.71, 6.58, 30.37], [-4.41, 15.4, 30.66], [0.64, 4.57, 46.01], [-3.57, 12.48, 46.38], [-5.52, 13.77, 46.28], [-5.77, 11.86, 44.78], [-2.08, 12.9, 44.45], [-4.2, 14.13, 44.07], [1.41, 4.81, 42.8], [-4.95, 12.06, 42.5], [-2.74, 12.75, 42.13], [-4.73, 13.98, 40.59], [-6.34, 11.71, 40.59], [-2.4, 14.68, 40.59], [-2.74, 12.75, 39.06], [-4.95, 12.07, 38.66], [1.38, 4.81, 38.34], [-4.14, 14.17, 37.08], [0.56, 2.7, 36.76], [-5.72, 11.9, 36.36], [0.81, 4.62, 34.82], [-3.4, 12.41, 34.91], [-5.36, 13.79, 34.85], [-5.75, 11.86, 33.15], [-1.88, 12.62, 32.94], [-3.8, 14.02, 32.87], [0.98, 4.55, 31.36], [-5.1, 13.06, 31.08], [-2.78, 12.64, 30.63], [-7.0, 9.68, 46.01], [-2.72, 9.08, 46.38], [-4.67, 10.37, 46.28], [-4.92, 8.46, 44.78], [-1.23, 9.49, 44.45], [-3.36, 10.73, 44.07], [-6.23, 9.91, 42.8], [-4.1, 8.65, 42.5], [-1.89, 9.34, 42.13], [-3.88, 10.58, 40.59], [-5.5, 8.3, 40.59], [-1.55, 11.27, 40.59], [-1.9, 9.35, 39.06], [-4.1, 8.66, 38.66], [-6.26, 9.91, 38.34], [-3.29, 10.76, 37.08], [-7.07, 7.81, 36.76], [-4.87, 8.49, 36.36], [-6.89, 9.76, 34.87], [-2.53, 9.19, 34.88], [-4.61, 10.38, 34.79], [-5.02, 8.37, 33.4], [-1.2, 9.59, 32.89], [-3.33, 10.62, 32.62], [-6.48, 9.22, 31.12], [-4.23, 8.37, 31.18], [-2.11, 9.0, 30.54], [-6.15, 6.27, 46.01], [-1.87, 5.67, 46.38], [-3.82, 6.96, 46.28], [-4.07, 5.05, 44.78], [-0.38, 6.09, 44.45], [-2.51, 7.32, 44.07], [-5.38, 6.51, 42.8], [-3.26, 5.25, 42.5], [-1.04, 5.94, 42.13], [-3.03, 7.17, 40.59], [-4.65, 4.9, 40.59], [-0.71, 7.87, 40.59], [-1.05, 5.94, 39.06], [-3.26, 5.26, 38.66], [-5.41, 6.51, 38.34], [-2.44, 7.36, 37.08], [-1.98, 12.92, 36.76], [-4.02, 5.09, 36.36], [-6.1, 6.28, 35.03], [-1.64, 5.77, 34.85], [-3.68, 7.04, 34.93], [-4.05, 5.21, 33.45], [-0.24, 6.15, 32.85], [-2.4, 7.4, 32.75], [-5.59, 6.4, 31.36], [-3.21, 5.75, 31.09], [-1.02, 6.31, 30.49], [-1.06, 11.38, 46.01], [-1.02, 2.27, 46.38], [-2.97, 3.56, 46.28], [1.02, 10.16, 44.78], [0.46, 2.68, 44.45], [-1.66, 3.92, 44.07], [-0.29, 11.62, 42.8], [1.83, 10.36, 42.5], [-0.19, 2.53, 42.13], [-2.18, 3.77, 40.59], [0.44, 10.0, 40.59], [0.14, 4.46, 40.59], [-0.2, 2.54, 39.06], [1.84, 10.36, 38.66], [-0.32, 11.62, 38.34], [-1.59, 3.95, 37.08], [-1.13, 9.51, 36.76], [1.07, 10.2, 36.36], [-0.9, 11.46, 34.93], [-0.83, 2.37, 34.77], [-2.79, 3.67, 34.86], [1.01, 10.36, 33.35], [0.55, 2.5, 32.73], [-1.59, 4.09, 32.52], [-0.11, 12.17, 31.32], [1.9, 10.7, 31.2], [-0.16, 2.25, 30.35]], "relaxed_positions_A": [[-2.12, 14.9, 7.38], [-4.24, 14.89, 8.21], [-2.12, 8.54, 9.48], [-2.12, 12.74, 9.48], [-4.24, 6.38, 10.65], [0.0, 10.64, 10.61], [-2.12, 10.64, 11.87], [-2.12, 14.9, 11.86], [-4.24, 8.51, 13.09], [-4.24, 12.77, 13.09], [-2.12, 14.9, 14.32], [-2.12, 10.64, 14.32], [-4.24, 10.64, 15.54], [-4.24, 14.9, 15.54], [-2.12, 8.51, 16.77], [-2.12, 12.77, 16.77], [-4.24, 6.38, 17.99], [0.0, 10.64, 17.99], [-2.12, 10.64, 19.21], [-6.36, 6.38, 19.21], [-4.24, 8.51, 20.44], [-4.24, 12.77, 20.44], [-2.12, 14.9, 21.66], [-2.12, 10.64, 21.66], [-4.24, 10.64, 22.89], [-4.24, 14.9, 22.89], [-2.13, 8.5, 24.14], [-2.12, 12.79, 24.14], [-4.25, 6.37, 25.34], [-0.04, 10.64, 25.33], [-2.14, 10.7, 26.56], [-6.35, 6.36, 26.54], [-4.27, 8.44, 27.92], [-4.32, 12.97, 27.87], [-2.1, 10.85, 28.97], [-4.38, 10.65, 30.2], [2.12, 6.38, 7.38], [-0.0, 6.38, 8.21], [-6.36, 8.54, 9.48], [-6.36, 12.74, 9.48], [-4.24, 14.9, 10.65], [-4.24, 10.64, 10.61], [-6.36, 10.64, 11.87], [2.12, 6.38, 11.86], [-8.48, 8.51, 13.09], [0.0, 4.26, 13.09], [2.12, 6.38, 14.32], [-6.36, 10.64, 14.32], [0.0, 2.13, 15.54], [0.0, 6.38, 15.54], [-6.36, 8.51, 16.77], [-6.36, 12.77, 16.77], [-4.24, 14.9, 17.99], [-4.24, 10.64, 17.99], [-6.36, 10.64, 19.21], [2.12, 6.38, 19.21], [-8.48, 8.51, 20.44], [0.0, 4.26, 20.44], [2.12, 6.38, 21.66], [-6.36, 10.64, 21.66], [0.0, 2.13, 22.89], [0.0, 6.38, 22.89], [-6.35, 8.49, 24.14], [-6.36, 12.77, 24.13], [-4.24, 14.9, 25.32], [-4.24, 10.64, 25.36], [-6.36, 10.61, 26.53], [2.11, 6.37, 26.48], [-8.38, 8.42, 27.85], [0.02, 4.39, 27.96], [-6.39, 10.7, 28.89], [2.36, 8.75, 30.11], [-2.12, 6.38, 7.38], [-4.24, 6.38, 8.21], [2.12, 8.54, 9.48], [-2.12, 4.23, 9.48], [-0.0, 6.38, 10.65], [0.0, 2.13, 10.61], [-2.12, 2.13, 11.87], [-2.12, 6.38, 11.86], [0.0, 8.51, 13.09], [-4.24, 4.26, 13.09], [-2.12, 6.38, 14.32], [2.12, 10.64, 14.32], [0.0, 10.64, 15.54], [-4.24, 6.38, 15.54], [2.12, 8.51, 16.77], [-2.12, 4.26, 16.77], [0.0, 6.38, 17.99], [0.0, 2.13, 17.99], [-2.12, 2.13, 19.21], [-2.12, 6.38, 19.21], [0.0, 8.51, 20.44], [-4.24, 4.26, 20.44], [-2.12, 6.38, 21.66], [2.12, 10.64, 21.66], [0.0, 10.64, 22.89], [-4.24, 6.38, 22.89], [2.12, 8.48, 24.11], [-2.13, 4.28, 24.12], [-0.02, 6.35, 25.31], [0.02, 2.14, 25.31], [-2.13, 2.11, 26.31], [-2.13, 6.37, 26.53], [-0.01, 8.28, 27.79], [-4.22, 4.47, 28.01], [-2.14, 2.15, 28.62], [0.07, 10.23, 29.88], [-0.18, 7.96, 46.06], [-4.39, 15.87, 46.44], [2.14, 8.65, 46.34], [1.9, 6.74, 44.84], [-7.14, 7.77, 44.51], [3.46, 9.01, 44.12], [0.59, 8.2, 42.85], [2.71, 6.94, 42.56], [-3.56, 16.14, 42.19], [2.94, 8.86, 40.65], [1.32, 6.58, 40.65], [-7.47, 9.55, 40.65], [-3.57, 16.14, 39.12], [2.71, 6.94, 38.72], [0.56, 8.2, 38.4], [3.53, 9.05, 37.14], [-0.26, 6.09, 36.82], [1.95, 6.78, 36.42], [0.03, 8.03, 34.64], [-4.22, 15.99, 34.84], [2.28, 8.72, 34.79], [2.08, 6.62, 33.16], [-7.27, 7.76, 32.75], [3.43, 9.07, 32.58], [0.36, 8.29, 31.63], [1.72, 6.59, 30.36], [-4.37, 15.51, 30.73], [0.67, 4.55, 46.06], [-3.54, 12.47, 46.44], [-5.49, 13.76, 46.34], [-5.74, 11.85, 44.84], [-2.05, 12.88, 44.51], [-4.18, 14.12, 44.12], [1.44, 4.79, 42.85], [-4.93, 12.04, 42.56], [-2.71, 12.73, 42.19], [-4.7, 13.97, 40.65], [-6.32, 11.69, 40.65], [-2.38, 14.66, 40.65], [-2.72, 12.74, 39.12], [-4.92, 12.05, 38.72], [1.41, 4.79, 38.4], [-4.11, 14.15, 37.14], [0.59, 2.69, 36.82], [-5.69, 11.88, 36.42], [0.85, 4.65, 34.91], [-3.36, 12.38, 34.92], [-5.3, 13.78, 34.88], [-5.73, 11.86, 33.21], [-1.85, 12.56, 32.95], [-3.74, 14.02, 32.89], [1.03, 4.52, 31.31], [-5.08, 13.2, 31.12], [-2.79, 12.61, 30.69], [-6.97, 9.66, 46.06], [-2.69, 9.06, 46.44], [-4.64, 10.35, 46.34], [-4.89, 8.44, 44.84], [-1.21, 9.48, 44.51], [-3.33, 10.71, 44.12], [-6.2, 9.9, 42.85], [-4.08, 8.64, 42.56], [-1.86, 9.33, 42.19], [-3.85, 10.56, 40.65], [-5.47, 8.29, 40.65], [-1.53, 11.26, 40.65], [-1.87, 9.33, 39.12], [-4.08, 8.65, 38.72], [-6.23, 9.9, 38.4], [-3.26, 10.75, 37.14], [-7.05, 7.8, 36.82], [-4.84, 8.48, 36.42], [-6.86, 9.76, 34.99], [-2.49, 9.18, 34.94], [-4.59, 10.36, 34.83], [-5.01, 8.33, 33.46], [-1.16, 9.6, 32.95], [-3.32, 10.56, 32.64], [-6.47, 9.41, 31.28], [-4.27, 8.41, 31.22], [-2.14, 8.96, 30.54], [-6.12, 6.26, 46.06], [-1.84, 5.66, 46.44], [-3.79, 6.95, 46.34], [-4.04, 5.04, 44.84], [-0.36, 6.07, 44.51], [-2.48, 7.31, 44.12], [-5.35, 6.49, 42.85], [-3.23, 5.23, 42.56], [-1.02, 5.92, 42.19], [-3.0, 7.16, 40.65], [-4.62, 4.88, 40.65], [-0.68, 7.85, 40.65], [-1.02, 5.93, 39.12], [-3.23, 5.24, 38.72], [-5.38, 6.49, 38.4], [-2.41, 7.34, 37.14], [-1.96, 12.9, 36.82], [-3.99, 5.07, 36.42], [-6.08, 6.25, 35.15], [-1.6, 5.77, 34.91], [-3.64, 7.02, 34.98], [-4.04, 5.21, 33.48], [-0.21, 6.13, 32.86], [-2.37, 7.4, 32.79], [-5.65, 6.44, 31.35], [-3.3, 5.94, 31.04], [-1.04, 6.24, 30.52], [-1.03, 11.36, 46.06], [-0.99, 2.25, 46.44], [-2.95, 3.54, 46.34], [1.05, 10.15, 44.84], [0.49, 2.67, 44.51], [-1.63, 3.9, 44.12], [-0.26, 11.6, 42.85], [1.86, 10.34, 42.56], [-0.17, 2.52, 42.19], [-2.15, 3.75, 40.65], [0.47, 9.99, 40.65], [0.17, 4.45, 40.65], [-0.17, 2.52, 39.12], [1.86, 10.35, 38.72], [-0.29, 11.6, 38.4], [-1.56, 3.94, 37.14], [-1.11, 9.5, 36.82], [1.1, 10.18, 36.42], [-0.85, 11.46, 34.96], [-0.78, 2.37, 34.82], [-2.76, 3.66, 34.89], [1.06, 10.38, 33.34], [0.56, 2.54, 32.72], [-1.48, 4.08, 32.6], [-0.05, 12.31, 31.27], [1.94, 10.82, 31.2], [-0.15, 2.23, 30.28]], "largest_force_eV_per_A": 0.036}, "notes_on_the_results": {"known_limit": "The crystals have begun to react or mix, which the values include, where atoms have lost at least half of their shortest bonds to their own crystal and are bonded to the other: 1 Cu of SrCuAs (from As to Si). Against measurements of liquid metals on crystals with a gap, this method's works of separation did worse than predicting no change. They are those of ideal, clean faces, and can be many times the measured ones, above all on diamond, SiC and nitrides. Where a line on other endings gives only their values, their warnings weren't printed. Such an ending may have a field, charge in its bands, next to no gap or rearranged atoms, as about half of those in a test of junctions did.", "warnings": ["The Fermi level has reached r²SCAN's own valence band, whose carriers hold it back, so the barriers are less sure. The edges are read just behind the relaxed atoms.", "A negative barrier's size isn't reliable, since the edges were corrected after the charge had settled, and the k-mesh misses the band's extremum. It means that there is little or no barrier, and that the other is about the gap.", "The interface has rearranged, moving an atom of Cu in SrCuAs by 2.7 Å and an atom of Si in Pd₂Si by 1.3 Å. The work includes that, and another search could end elsewhere."]}, "run_times": ["structure search with the learned potential PET-MAD and D3 (243 atoms): 368 s on 16 vCPUs (Intel Xeon).", "r²SCAN+rVV10 potentials and edges of a bulk crystal in our DFT code (6 atoms): 8 s on 16 vCPUs (AMD EPYC).", "HSE06 band edges of a bulk crystal in our DFT code (6 atoms): 10 s on 16 vCPUs (AMD EPYC).", "r²SCAN+rVV10 relaxation of a slab in our DFT code, 7 runs (108 to 243 atoms): 130 to 2,208 s each on 16 vCPUs (AMD EPYC).", "r²SCAN+rVV10 single point of a slab in our DFT code, 3 runs (243 atoms): 630 to 2,050 s each on 60 vCPUs (AMD EPYC, Intel Xeon).", "r²SCAN+rVV10 single point of a slab in our DFT code, 4 runs (108 to 135 atoms): 258 to 348 s each on 16 vCPUs (AMD EPYC)."]}